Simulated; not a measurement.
{"property": "how strain changes a point defect's energies", "host": "silicon", "formula": "Si", "defect": "Ta on a site of Si", "symbol": "Ta_Si", "method": "Plane-wave PAW DFT, in a supercell of 256 sites with one k-point away from Γ, Gaussian smearing of 0.01 eV and no symmetry, at 0 K and without vibrations, dispersion or spin–orbit coupling. Each charge starts from its own lowest site, structure and spin, which a search of many sites, rebonded shapes and random moves had found in r²SCAN and HSE06, without strain. Other low shapes or spins were tried again here, and any that came lower was taken. HSE06 relaxed the atoms to 0.005 eV/Å without strain, and to 0.01 at each strain of the series. DD-r²SCAN and r²SCAN each moved the atoms again, without strain. Each method has its own lattice and elastic constants, and its cutoff's middle is 390 eV in HSE06, 450 eV in DD-r²SCAN and 450 eV in r²SCAN. DD-r²SCAN is a dielectric-dependent global hybrid on r²SCAN, whose 8.5% of exact exchange is the inverse of r²SCAN's optical permittivity. G₀W₀ gives only the slope of the host's gap, on r²SCAN's orbitals and lattice and among 6×6×6 k-points, and warned that its gap or screening isn't converged. Each relaxed cell was searched for lower electronic states, with an open shell's net spin held. A strained one starts from the unstrained structure and magnetic order, so another form may come lower under strain. Dipoles come from the stress less the perfect supercell's, averaged over the defect's own symmetry. Charged formation energies have Kumagai and Oba's correction, with r²SCAN's static permittivity and its slope in the strain. Their dipoles take the band edge's own slope, in place of the program's estimated offset.", "known_error": "Against measurements, and as a share of their mean size, HSE06 missed the volumes of 12 dopants in Si, Ge, GaAs and diamond by 20% on average, the pressure shifts of 16 levels in Si, Ge, GaAs and InP by 19%, and the traceless dipoles of 6 defects in Si and diamond by 26%, with every clear sign right. Most of those levels' shifts are largely the band's own. No other host was checked, and so no oxide or nitride.", "definitions": "Strain and stress are positive in tension. The conventional cell's a lies along x and its b in the plane of x and y, and tensors are listed as xx, yy, zz, yz, xz and xy. The elastic dipole is minus the formation energy's slope in the strain, with the atoms' chemical potentials fixed. The relaxation volume is that energy's slope in the pressure, where 1 Å³ is 6.24 meV/GPa. It's the crystal's change of volume at a fixed number of sites. An atom's listed neighbours are only its nearest, and may leave out bonds that are over about a tenth longer. A charged defect's values depend on where its electrons go, and have the Fermi level tied to the valence band's top unless they name the conduction band. Where a strain splits either edge, dipoles and slopes take its mean, while the series takes the highest valence state and the lowest conduction one. Under biaxial strain the crystal is a film on the named plane with a free face, and under uniaxial stress a bar along the named direction with free sides, both by linear elasticity. Planes or directions that are alike in HSE06 are listed apart where another method tells them apart. They may be alike only by chance. Otherwise that method's state has less symmetry, or a slight distortion was averaged away in HSE06, and then which of them is singled out is arbitrary. Slopes are for the printed orientation under each equivalent plane or direction. The series takes at each sign the one that lowers the energy most, as if the defect could turn. Each charge is oriented and turned by itself, so the difference of two charges' printed slopes needn't be a level's.", "notes": [], "host_crystal": {"space_group": "Fd-3m", "a_b_c_Å": {"HSE06": [5.439, 5.439, 5.439], "DD-r²SCAN": [5.438, 5.438, 5.438], "r²SCAN": [5.444, 5.444, 5.444]}, "volume_per_atom_Å3": {"HSE06": 20.11, "DD-r²SCAN": 20.1, "r²SCAN": 20.17}, "bulk_modulus_GPa": {"HSE06": 98, "DD-r²SCAN": 99, "r²SCAN": 97}, "elastic_constants_in_HSE06_GPa": {"C11": 169, "C12": 63, "C44": 81}, "band_gap_eV": {"HSE06": 1.14, "DD-r²SCAN": 1.13, "r²SCAN": 0.77}, "gap_under_pressure_meV_per_GPa": {"HSE06": -17.8, "DD-r²SCAN": -17.0, "r²SCAN": -17.7, "G₀W₀": -15.4}, "dipole_to_add_per_unit_charge_for_the_conduction_band_in_HSE06_eV": [-1.7, -1.7, -1.7, 0.0, 0.0, 0.0]}, "states": [{"charge": 1, "net_spin_μB": 0, "structure_in_HSE06": {"point_group_within_0.04_Å": "3m", "in_words": "One Ta has 3 Si at 2.46 Å and 1 Si at 2.74 Å, and lies 0.83 Å from a site of Si, which in the perfect crystal has 4 neighbours at a mean 2.35 Å. The host's other largest moves are Si by 0.44 Å.", "nearest_atoms_Å": ["Ta 0.00 0.00 0.00", "Si 0.91 -2.10 -0.91", "Si -2.10 0.91 -0.91", "Si 0.91 0.91 2.10", "Si -1.58 -1.58 1.58"]}, "Bader_charges_and_volumes_in_HSE06": "Ta +0.91 e and 19.8 Å³", "elastic_dipole_eV": {"HSE06": [0.5, 0.5, 0.5, 5.6, 5.6, -5.6], "DD-r²SCAN": [0.8, 0.8, 0.8, 5.7, 5.7, -5.7], "r²SCAN": [0.7, 0.7, 0.7, 5.6, 5.6, -5.6]}, "relaxation_volume_Å3": {"HSE06": 0.8, "DD-r²SCAN": 1.3, "r²SCAN": 1.2}, "relaxation_volume_with_the_Fermi_level_at_the_conduction_band_Å3": {"HSE06": -2.0, "DD-r²SCAN": -1.5, "r²SCAN": -1.6}, "slopes_of_the_formation_energy": {"meV_per_%_of_biaxial_strain": {"(0 0 1), (0 1 0), (1 0 0)": {"HSE06": -6, "DD-r²SCAN": -10, "r²SCAN": -9}}, "meV_per_%_of_strain_under_uniaxial_stress": {"[1 1 0], [1 0 -1], [0 1 -1]": {"HSE06": 57, "DD-r²SCAN": 55, "r²SCAN": 55}, "[1 -1 0], [0 1 1], [1 0 1]": {"HSE06": -63, "DD-r²SCAN": -65, "r²SCAN": -64}}}}, {"charge": 0, "net_spin_μB": 1, "structure_in_HSE06": {"point_group_within_0.04_Å": "-42m", "in_words": "One Ta has 4 Si at 2.51 Å, and lies on a site of Si, which in the perfect crystal has 4 neighbours at a mean 2.35 Å. The largest moments, in μB, are 0.70 on Ta.", "nearest_atoms_Å": ["Ta 0.00 0.00 0.00", "Si 1.44 1.44 1.46", "Si 1.44 -1.44 -1.46", "Si -1.44 1.44 -1.46", "Si -1.44 -1.44 1.46"]}, "Bader_charges_and_volumes_in_HSE06": "Ta +0.99 e and 21.2 Å³", "elastic_dipole_eV": {"HSE06": [0.0, 0.0, 0.0], "r²SCAN": [5.8, 4.2, 8.0, 0.0, 0.0, 0.0]}, "relaxation_volume_Å3": {"HSE06": 10.4, "DD-r²SCAN": 10.2, "r²SCAN": 9.9}, "slopes_of_the_formation_energy": {"meV_per_%_of_biaxial_strain": {"(0 0 1)": {"HSE06": -42, "DD-r²SCAN": -41, "r²SCAN": -40}, "(0 1 0)": {"HSE06": -99, "DD-r²SCAN": -99, "r²SCAN": -107}, "(1 0 0)": {"HSE06": -99, "DD-r²SCAN": -99, "r²SCAN": -80}}, "meV_per_%_of_strain_under_uniaxial_stress": {"[1 1 0], [1 -1 0]": {"HSE06": -19, "DD-r²SCAN": -19, "r²SCAN": -19}, "[1 0 -1], [1 0 1]": {"HSE06": -46, "DD-r²SCAN": -46, "r²SCAN": -50}, "[0 1 1], [0 1 -1]": {"HSE06": -46, "DD-r²SCAN": -46, "r²SCAN": -37}}}}, {"charge": -1, "net_spin_μB": 2, "structure_in_HSE06": {"point_group_within_0.04_Å": "-43m", "in_words": "One Ta has 4 Si at 2.49 Å, and lies on a site of Si, which in the perfect crystal has 4 neighbours at a mean 2.35 Å. The largest moments, in μB, are 1.24 on Ta.", "nearest_atoms_Å": ["Ta 0.00 0.00 0.00", "Si 1.44 1.44 1.44", "Si 1.44 -1.44 -1.44", "Si -1.44 1.44 -1.44", "Si -1.44 -1.44 1.44"]}, "Bader_charges_and_volumes_in_HSE06": "Ta +0.95 e and 21.1 Å³", "elastic_dipole_eV": {"HSE06": [6.0, 6.0, 6.0, 0.0, 0.0, 0.0], "DD-r²SCAN": [5.9, 5.9, 5.9, 0.0, 0.0, 0.0], "r²SCAN": [5.5, 5.5, 5.5, 0.0, 0.0, 0.0]}, "relaxation_volume_Å3": {"HSE06": 9.8, "DD-r²SCAN": 9.6, "r²SCAN": 9.1}, "relaxation_volume_with_the_Fermi_level_at_the_conduction_band_Å3": {"HSE06": 12.6, "DD-r²SCAN": 12.4, "r²SCAN": 12.0}, "slopes_of_the_formation_energy": {"meV_per_%_of_biaxial_strain": {"(0 0 1), (0 1 0), (1 0 0)": {"HSE06": -75, "DD-r²SCAN": -75, "r²SCAN": -70}}, "meV_per_%_of_strain_under_uniaxial_stress": {"[1 1 0], [1 -1 0], [1 0 -1], [0 1 1], [1 0 1], [0 1 -1]": {"HSE06": -35, "DD-r²SCAN": -35, "r²SCAN": -33}}}}], "levels": [{"transition": "(+1/0)", "above_the_valence_band_eV": {"HSE06": 0.36, "DD-r²SCAN": 0.29, "r²SCAN": 0.15}, "growth_of_its_distance_from_the_valence_band_meV_per_GPa": {"HSE06": 60, "DD-r²SCAN": 56, "r²SCAN": 54}, "growth_of_its_distance_from_the_conduction_band_meV_per_GPa": {"HSE06": -77, "DD-r²SCAN": -73, "r²SCAN": -72}}, {"transition": "(0/-1)", "above_the_valence_band_eV": {"HSE06": 0.78, "DD-r²SCAN": 0.7, "r²SCAN": 0.49}, "growth_of_its_distance_from_the_valence_band_meV_per_GPa": {"HSE06": -4, "DD-r²SCAN": -3, "r²SCAN": -5}, "growth_of_its_distance_from_the_conduction_band_meV_per_GPa": {"HSE06": -14, "DD-r²SCAN": -14, "r²SCAN": -13}}], "agreement_of_the_methods": "Each of the defect's volumes and slopes has 3 methods. Of the 20 that aren't close to zero, they agree on every sign, and their range is a median 8% of the largest size. They agree on the order of the charges' volumes.", "series_in_HSE06": {"hydrostatic_pressure": {"volume_change_%": [-1.5, 0.0, 1.5], "pressure_GPa": [1.52, 0.0, -1.42], "band_gap_eV": [1.109, 1.136, 1.162], "charge_+1": {"change_in_formation_energy_meV": [4, 0, -11], "the_same_at_the_conduction_band_meV": [-23, 0, 15], "mean_distance_from_Ta_to_its_4_nearest_Si_Å": [2.518, 2.527, 2.537]}, "charge_0": {"change_in_formation_energy_meV": [96, 0, -94], "mean_distance_from_Ta_to_its_4_nearest_Si_Å": [2.499, 2.508, 2.517]}, "charge_-1": {"change_in_formation_energy_meV": [90, 0, -89], "mean_distance_from_Ta_to_its_4_nearest_Si_Å": [2.483, 2.492, 2.502]}, "(+1/0)_above_the_valence_band_eV": [0.456, 0.364, 0.281], "(0/-1)_above_the_valence_band_eV": [0.774, 0.78, 0.785]}, "biaxial_strain_on_(0 0 1)_unless_another_is_named": {"strain_%": [-2.0, -1.0, 0.0, 1.0, 2.0], "stress_GPa": [-3.92, -1.9, 0.0, 1.8, 3.49], "volume_change_per_unit_strain": 1.26, "band_gap_eV": [0.89, 1.015, 1.136, 0.965, 0.799], "rise_of_the_valence_top_beyond_its_mean_slope_meV": [97, 46, 0, 86, 169], "what_spin–orbit_coupling_would_add_to_that_rise_meV": [0, 0, 0, -14, -16], "charge_+1": {"change_in_formation_energy_meV": [59, 40, 0, 68, 112], "the_same_at_the_conduction_band_meV": [-187, -81, 0, -103, -225], "mean_distance_from_Ta_to_its_4_nearest_Si_Å": [2.511, 2.519, 2.527, 2.536, 2.544]}, "charge_0": {"plane": ["(0 0 1)", "(0 0 1)", null, "(0 1 0)", "(0 1 0)"], "change_in_formation_energy_meV": [46, 33, 0, -114, -241], "mean_distance_from_Ta_to_its_4_nearest_Si_Å": [2.493, 2.501, 2.508, 2.516, 2.524]}, "charge_-1": {"change_in_formation_energy_meV": [26, 23, 0, -166, -339], "mean_distance_from_Ta_to_its_4_nearest_Si_Å": [2.478, 2.485, 2.492, 2.5, 2.508]}, "(+1/0)_above_the_valence_band_eV": [0.35, 0.357, 0.364, 0.182, 0.012], "(0/-1)_above_the_valence_band_eV": [0.761, 0.77, 0.78, 0.728, 0.682]}, "uniaxial_stress_along_[1 1 0]_unless_another_is_named": {"strain_%": [-1.0, 0.0, 1.0], "stress_GPa": [-1.76, 0.0, 1.7], "volume_change_per_unit_strain": 0.59, "band_gap_eV": [1.027, 1.136, 1.048], "rise_of_the_valence_top_beyond_its_mean_slope_meV": [74, 0, 40], "what_spin–orbit_coupling_would_add_to_that_rise_meV": [-13, 0, -5], "charge_+1": {"direction": ["[1 1 0]", null, "[1 -1 0]"], "change_in_formation_energy_meV": [9, 0, -26], "the_same_at_the_conduction_band_meV": [-100, 0, -114], "mean_distance_from_Ta_to_its_4_nearest_Si_Å": [2.523, 2.527, 2.53]}, "charge_0": {"direction": ["[1 1 0]", null, "[1 0 -1]"], "change_in_formation_energy_meV": [11, 0, -52], "mean_distance_from_Ta_to_its_4_nearest_Si_Å": [2.505, 2.508, 2.512]}, "charge_-1": {"change_in_formation_energy_meV": [-43, 0, -78], "mean_distance_from_Ta_to_its_4_nearest_Si_Å": [2.489, 2.492, 2.496]}, "(+1/0)_above_the_valence_band_eV": [0.367, 0.364, 0.338], "(0/-1)_above_the_valence_band_eV": [0.726, 0.78, 0.754]}}, "run_times": ["r²SCAN relaxation and search for lower states of the perfect supercell, in the DFT code (256 atoms): 158 s on 16 vCPUs (AMD EPYC).", "r²SCAN relaxation, in the DFT code, 2 runs (256 atoms): 175 to 313 s each on 8 vCPUs (AMD EPYC).", "HSE06 relaxation and search for lower states of the perfect supercell, in the DFT code (256 atoms): 30 s on one H200.", "HSE06 relaxation and search for lower states, in the DFT code, 3 runs (256 atoms): 42 to 136 s each on one H200.", "HSE06 relaxations and searches for lower states under strain of the perfect supercell, in the DFT code, 3 runs (256 atoms): 59 to 105 s each on one H100.", "HSE06 relaxations and searches for lower states under strain of the perfect supercell, in the DFT code, 3 runs (256 atoms): 56 to 65 s each on one H200.", "HSE06 relaxations and searches for lower states under strain, in the DFT code, 3 runs (256 atoms): 259 to 642 s each on one H200.", "DD-r²SCAN relaxation and search for lower states of the perfect supercell, in the DFT code (256 atoms): 47 s on one H200.", "DD-r²SCAN relaxation and search for lower states, in the DFT code, 3 runs (256 atoms): 63 to 147 s each on one H200.", "r²SCAN relaxation and search for lower states, in the DFT code, 3 runs (256 atoms): 312 to 775 s each on 16 vCPUs (AMD EPYC)."]}